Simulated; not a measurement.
{"formula": "Fr5AgCl4", "space_group": "I4/mmm", "property": "Bader charges", "method": {"name": "r²SCAN+rVV10, with Bader's analysis of the density", "program": "our DFT code", "known_error": "In our tests on over 100 crystals, our DFT code's and VASP's mean charges of an element differed by 0.01 e in the median, and by about 0.3 e at most, in perchlorates, where our DFT code's match a calculation with all the electrons."}, "notes": ["Sites are numbered by element in the order of the structure's list, and are given only where an element's atoms differ by 0.05 e or more.", "A Bader charge is not an oxidation state: in a salt it's usually smaller, and in an alloy it also counts how the atoms share the space.", "Our own script averages the atoms' charges, and gives any maximum of the density on a bond between two like atoms of a non-metal or metalloid to those atoms.", "The values leave out spin–orbit coupling.", "The remaining notes are on the crystal's structure and ground state.", "Nearly all the compounds of Fr from which the hull is built are copies of like elements' compounds, so a missing competing phase is likelier than usual.", "r²SCAN+rVV10 puts Cu's and Ag's filled d levels too high, so such a compound's gap is typically 1 to 2 eV too narrow, and can close."], "values": {"mean_charges_e": {"Fr": 0.83, "Ag": -0.68, "Cl": -0.87}, "charges_of_unlike_sites_e": {"Fr1": 0.74, "Fr2": 0.87, "Fr3": 0.84}, "mean_basin_volumes_Å3": {"Fr": 45.9, "Ag": 48.1, "Cl": 40.4}}, "structure": {"cell": {"a": 5.045, "c": 35.731}, "sites": [["Fr", "2a", 0, 0, 0], ["Fr", "4e", 0, 0, 0.2], ["Fr", "4e", 0, 0, 0.3968], ["Ag", "2b", 0, 0, 0.5], ["Cl", "4e", 0, 0, 0.1006], ["Cl", "4e", 0, 0, 0.2985]], "relaxed_in": "r²SCAN+rVV10", "starting_structure": "a guess, made by putting other elements into another crystal's structure, with its cell estimated from like compounds, by learned potentials and a fit to DFT's volumes"}, "ground_state": {"method": "r²SCAN+rVV10", "program": "our DFT code", "energy_above_hull_meV_per_atom": 102, "magnetic_order": "none"}, "notes_on_the_results": {"notes": ["The basins leave out 3% of the cell, where the density is under 0.001 electrons per bohr³."]}, "run_times": {"this_property": ["Our DFT code, r²SCAN+rVV10 single point with Bader charges (10 atoms, 128 k-points): 72 s on 4 vCPUs (Intel Xeon)."]}}